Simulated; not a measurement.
{"formula": "La4Ge3Si", "space_group": "Pmm2", "property": "a calculation that gave no result", "of": {"calculation": "magnetocrystalline anisotropy", "settings": {"functional": "r2SCAN", "self-consistent": false}}, "method": {"name": "magnetocrystalline anisotropy, for the crystal as relaxed in r²SCAN", "program": "dft"}, "notes": ["The remaining notes are on the crystal's structure and ground state.", "r²SCAN can give a metal moments that are too large, or that the real one lacks, and can choose the wrong order."], "caution": "The crystal's structure or ground state is in some doubt; see the notes after the results.", "structure": {"cell": {"a": 4.095, "b": 4.582, "c": 11.403}, "sites": [["La", "1a", 0, 0, 0], ["La", "1b", 0, 0.5, 0.5007], ["La", "1c", 0.5, 0, 0.7196], ["La", "1d", 0.5, 0.5, 0.217], ["Ge", "1a", 0, 0, 0.2849], ["Ge", "1b", 0, 0.5, 0.789], ["Ge", "1c", 0.5, 0, 0.4343], ["Si", "1d", 0.5, 0.5, 0.9306]], "relaxed_in": "r²SCAN", "starting_structure": "a guess, made by putting other elements into another crystal's structure, and relaxing or resizing it with learned potentials"}, "ground_state": {"method": "r²SCAN", "program": "dft", "energy_above_hull_meV_per_atom": 23, "magnetic_order": "ferrimagnetic", "kind_of_order_is_decided_in_this_method": false}, "notes_on_the_results": {"notes": ["The anisotropy is not settled, since the spins' response to spin–orbit coupling could not be solved.", "The remaining notes are on the crystal's structure and ground state.", "The magnetic order is undecided, since a rougher run with opposed spins, which are slight within the atomic spheres, ended near or below parallel spins and wasn't followed up."]}, "run_times": {"this_calculation": ["r²SCAN single point with force-theorem magnetic anisotropy, stopped by an error (8 atoms, 216 k-points, spin-polarised): 74 s on 16 vCPUs (AMD EPYC)."]}}